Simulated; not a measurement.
{"material": "P6₃/mmc Pt₂B(0001) on Fd-3m MgAl₂O₄(111)", "family": "metals on semiconductors and insulators", "design": {"substrate": "MgAl2O4", "film": "Pt2B", "fit": 1}, "method": "One abrupt interface between two stoichiometric slabs in vacuum, at 0 K, with the film strained to the substrate. Indices are on the axes of each space group's standard setting. Each crystal was relaxed beforehand in r²SCAN+rVV10 in VASP. The learned potential PET-MAD ranked its faces and endings, and with D3 chose the arrangement, and but for magnetic metals and some other magnets set the film's thinning and inner displacements and each slab's far face, which DFT holds as they are. r²SCAN+rVV10 in our DFT code (PAW, 480 eV, dipole correction) relaxed up to 6 Å on each side of the interface, and the same atoms of each slab alone, for up to three pairs of endings. The values are those of the pair with the highest work of separation less the cost of its two cuts, which is the potential's less what the bare slabs gain in DFT. Band edges are those of the unstrained bulk crystals in HSE06, plus any spin–orbit shift from r²SCAN in VASP, lined up by the atoms' potentials in each slab's middle, and followed to the interface along any field there.", "check_against_measurements": {"summary": "The barriers were compared with published measurements on 249 pairs, whatever face was measured and with a pair's two barriers related by its measured gap, and were 0.45 eV off for electrons and 0.53 for holes (root mean square), with the largest misses on wide gaps. Their differences between two substrates under one metal beat predicting none, though for electrons only narrowly without the gaps of over 5 eV, but those between two metals on one substrate didn't: they were 0.44 eV off against 0.38, though 70% of those measured at 0.2 eV or more had the right sign. The works were compared with those of 62 pairs, mostly from liquid drops on ceramics or glass and then raised by 28% (the median by which the solid metals' calculated surface energies exceed their liquids' measured surface tensions), and were 0.76 J/m² too high on average, most of all on nitrides, SiC and diamond, and their differences were worse than predicting none (1.04 against 0.54 J/m²). The dipole is unchecked. Where two metals' barriers were calculated to differ by 0.65 eV or more, the measured difference was typically a third of that, so a ranking of metals is the calculation's, and may not hold in real contacts. The 25 electron barriers that were calculated at 0.6 eV or less, with 1.5 eV or more for holes, were 0.5 eV too low on average. About a fifth of the library was added after this comparison: most of its magnets, ordered alloys and semimetals, every crystal of over 24 atoms, and those with Pr, Nd or a noble gas. Eleven electron barriers with those metals, seven of them Cr's, were then 0.77 eV off, or 0.43 without Cr on BN, which was 2.2 eV too low. Three more were stopped unfinished.", "properties": {"electron barrier": {"bar": "missed, with an error in a change of substrate of 0.63 eV, against a bar of 0.40 and 1.31 for predicting no change", "least_change_taken_as_resolved": "0.65 eV"}, "hole barrier": {"bar": "missed, with an error in a change of substrate of 0.80 eV, against a bar of 0.40 and 1.71 for predicting no change", "least_change_taken_as_resolved": "0.8 eV"}}, "failed": {"a barrier's change between two metals on one substrate": "an error of 0.44 eV, against a bar of 0.40 and 0.38 for predicting no change", "work of separation": "an error in a change of 1.04 J/m², against a bar of 0.45 and 0.54 for predicting no change"}}, "known_limit": "Against measurements of liquid metals on crystals with a gap, this method's works of separation did worse than predicting no change. They are those of ideal, clean faces, and can be many times the measured ones, above all on diamond, SiC and nitrides. Our DFT code often warns that a k-mesh, which is shifted off Γ, lacks the crystal's symmetry. For 107 bulk crystals with that warning, the HSE06 gaps were within 0.1 eV of VASP's. Its effect on the slabs is untested.", "warnings": ["Nothing tests how far the two crystals would react in time, or whether this interface could be grown. Other faces, endings or oxygen contents can give very different values."], "caution": "Some of these results are doubtful; see the notes after them.", "substrate": {"formula": "MgAl2O4", "space_group": "Fd-3m", "lattice_lengths_A": [8.062, 8.062, 8.062], "face": "(111)", "cells_in_the_ending": 2, "outer_planes_before_relaxing": "Al, Mg₂ at 0.6 Å, O₈ at 1.3 Å, Al₆ at 2.3 Å", "on_the_relaxed_bare_face": "each element's outermost atom lies at a depth of 0.0 Å for Al, 0.3 Å for Mg and 0.6 Å for O", "hse06_gap_eV": 7.27, "r2scan_rvv10_gap_without_spin_orbit_coupling_eV": 6.22, "spin_orbit_coupling_included": false, "bare_ionisation_energy_eV": 5.28, "bare_electron_affinity_eV": -1.99}, "film": {"formula": "Pt2B", "space_group": "P6_3/mmc", "lattice_lengths_A": [2.923, 2.923, 10.326], "face": "(0001)", "cells_in_the_ending": 1, "outer_planes_before_relaxing": "Pt, B at 1.4 Å, Pt at 2.8 Å", "on_the_relaxed_bare_face": "each element's outermost atom lies at a depth of 0.0 Å for Pt and 1.4 Å for B", "note": "The lattice lengths are the unstrained crystal's, and the bare levels the strained film's.", "bare_work_function_eV": 5.4}, "fit": "8 cells of Pt₂B(0001) on 2 of MgAl₂O₄(111), with [11-20] along [1-10], in 56.3 Å² and 184 atoms; the film is strained by −2.5% and −2.5% in the plane and +3.1% along its normal", "values": {"electron_barrier_eV": 4.07, "hole_barrier_eV": 3.2, "work_of_separation_J_per_m2": 2.04, "shortest_distance_across_A": 2.32, "interface_dipole_eV": 3.33}, "standard_errors": {"electron_barrier_eV": 0.15, "hole_barrier_eV": 0.15, "interface_dipole_eV": 0.15}, "definitions": {"electron_barrier_eV": "The substrate's conduction edge less the Fermi level.", "hole_barrier_eV": "The Fermi level less the substrate's valence edge.", "work_of_separation_J_per_m2": "The energy to part the interface into two relaxed slabs, with the film still strained.", "shortest_distance_across_A": "The shortest distance between an atom of the substrate and one of the film.", "interface_dipole_eV": "How far joining raises the film's levels against the substrate's, from where a common vacuum level puts them.", "standard_errors": "Rough allowances for tied endings, a field in a slab, charge in r²SCAN's bands or a semimetal's gap on the k-mesh. They aren't statistical, and leave out the method's own error."}, "search": ["the learned potential PET-MAD, with D3's dispersion, relaxed 32 placings, and has a work of separation of 1.91 J/m² for this one", "MgAl₂O₄(111) is made neutral by a partly filled outer plane, and ends, before relaxing and in 2 cells of its face, in Al, Mg₂ at 0.6 Å, O₈ at 1.3 Å, Al₆ at 2.3 Å", "Pt₂B ends, before relaxing and in one cell of its face, in Pt, B at 1.4 Å, Pt at 2.8 Å"], "other_endings": [], "bonding": "shortest distance across 2.32 Å (Pt–O, the film's atom first); contacts within 1.17 times their covalent radii and 0.7 Å of both atoms' shortest: Pt–O 3.6 per nm² at 2.32–2.34 Å, Pt–Al 5.3 per nm² at 2.57–2.62 Å, Pt–Mg 10.7 per nm² at 2.71–2.92 Å", "structure": {"cell_A": [[-2.85, 4.937, 0.0], [-8.551, -4.937, 0.0], [0.0, 0.0, 48.0]], "symbols": "Al Mg Mg O O O O O O O O Al Al Al Al Al Al O O O O O O O O Mg Mg Al Al Mg Mg O O O O O O O O Al Al Al Al Al Al O O O O O O O O Mg Mg Al Al Mg Mg O O O O O O O O Al Al Al Al Al Al O O O O O O O O Mg Mg Al Al Mg Mg O O O O O O O O Al Al Al Al Al Al O O O O O O O O Mg Mg Al Pt B Pt Pt B Pt Pt B Pt Pt B Pt Pt B Pt Pt B Pt Pt B Pt Pt B Pt Pt B Pt Pt B Pt Pt B Pt Pt B Pt Pt B Pt Pt B Pt Pt B Pt Pt B Pt Pt B Pt Pt B Pt Pt B Pt Pt B Pt Pt B Pt Pt B Pt Pt B Pt Pt B Pt", "substrate_atoms": 112, "positions_from_the_learned_potential_A": [[-5.71, 3.28, 7.31], [-8.65, 1.59, 7.69], [-2.75, 1.71, 7.76], [-7.18, -2.41, 8.39], [-4.18, -2.41, 8.11], [-8.53, -0.07, 8.39], [-4.41, 2.51, 8.1], [-9.87, -2.41, 8.43], [-2.88, -0.14, 8.09], [-2.87, 4.93, 8.42], [-5.69, 0.01, 8.42], [-4.37, -0.79, 9.39], [-4.16, 4.18, 9.42], [-5.72, 1.55, 9.4], [-9.93, -0.8, 9.29], [-7.17, -0.85, 9.26], [-8.51, -3.26, 9.29], [-2.85, -1.64, 10.18], [-8.52, -1.63, 10.36], [-6.94, 0.78, 10.53], [-7.32, -4.22, 10.51], [-5.65, -1.46, 10.53], [-1.31, 0.7, 10.52], [-4.38, 0.76, 10.47], [-2.9, 3.45, 10.52], [-8.59, 1.62, 11.1], [-2.81, 1.67, 11.14], [-8.54, -4.93, 11.7], [-5.72, -0.01, 11.72], [-5.7, 3.29, 12.21], [-8.55, -1.65, 12.26], [-4.43, -0.73, 12.94], [-1.27, -0.73, 12.94], [-5.7, 1.47, 12.94], [-10.13, -0.73, 12.94], [-6.97, -0.73, 12.94], [-8.55, -3.47, 12.94], [-5.7, -3.29, 13.06], [-2.85, 1.65, 13.06], [-1.43, 0.82, 14.04], [-7.13, -4.11, 14.04], [-2.85, 3.29, 14.04], [-7.13, 0.82, 14.04], [-4.28, 0.82, 14.04], [-5.7, -1.65, 14.04], [-0.0, -0.0, 15.02], [-5.7, -0.0, 15.02], [-4.12, 2.38, 15.14], [-4.43, -2.56, 15.14], [-2.85, 0.18, 15.14], [-6.97, -2.56, 15.14], [-1.58, 2.38, 15.14], [-8.55, 0.18, 15.14], [-2.85, -1.65, 15.79], [-8.55, -1.65, 15.79], [-5.7, -3.29, 16.37], [-2.85, 1.65, 16.37], [-0.0, -0.0, 16.95], [-5.7, -0.0, 16.95], [-1.58, 0.91, 17.59], [-6.97, -4.03, 17.59], [-2.85, 3.11, 17.59], [-7.28, 0.91, 17.59], [-4.12, 0.91, 17.59], [-5.7, -1.82, 17.59], [-2.85, -1.65, 17.72], [-8.55, -1.65, 17.72], [-7.13, -2.47, 18.69], [-4.28, -2.47, 18.69], [-8.55, 0.0, 18.69], [-4.28, 2.47, 18.69], [-1.43, 2.47, 18.69], [-2.85, -0.0, 18.69], [-5.7, -3.29, 19.67], [-2.85, 1.65, 19.67], [-9.82, -0.91, 19.8], [-1.58, -0.91, 19.8], [-8.55, -3.11, 19.8], [-4.12, -0.91, 19.8], [-7.28, -0.91, 19.8], [-5.7, 1.82, 19.8], [-2.85, 4.94, 20.52], [-5.7, -0.0, 20.39], [-2.82, -1.63, 21.0], [-8.59, -1.66, 21.06], [-5.74, -3.31, 21.6], [-2.82, 1.66, 21.62], [-7.3, -2.39, 22.27], [-6.98, 2.55, 22.17], [-8.58, -0.19, 22.27], [-4.42, 2.57, 22.21], [-9.81, -2.37, 22.31], [-2.84, -0.18, 22.21], [-11.38, 0.01, 22.46], [-5.71, -0.01, 22.3], [-4.24, -0.84, 23.23], [-1.42, -0.82, 23.48], [-5.7, 1.68, 23.23], [-10.01, -0.82, 23.51], [-7.16, -0.84, 23.27], [-8.56, -3.32, 23.51], [-2.9, -1.67, 24.29], [-8.53, -1.63, 24.44], [-6.96, 0.73, 24.32], [-7.18, -4.14, 24.52], [-5.7, -1.46, 24.32], [-1.35, 0.76, 24.43], [-4.45, 0.72, 24.29], [-2.87, 3.39, 24.45], [-5.58, -3.22, 24.98], [-2.93, 1.6, 24.91], [-5.7, -0.0, 25.36], [-8.56, -1.64, 40.69], [-8.56, 0.01, 39.29], [-8.56, -1.64, 37.8], [-8.56, 0.01, 35.37], [-8.56, -1.64, 33.94], [-8.56, 0.01, 32.5], [-8.55, -1.64, 29.95], [-8.82, -0.19, 28.37], [-8.7, -1.7, 26.82], [-1.43, 0.83, 40.69], [-1.43, 2.47, 39.29], [-1.44, 0.83, 37.8], [-1.44, 2.47, 35.37], [-1.44, 0.83, 33.94], [-1.44, 2.48, 32.5], [-1.39, 0.85, 30.04], [-9.96, -2.43, 28.44], [-1.55, 0.78, 27.15], [-7.13, -4.11, 40.69], [-7.13, -2.46, 39.29], [-7.14, -4.11, 37.8], [-7.14, -2.46, 35.37], [-7.14, -4.11, 33.94], [-7.14, -2.46, 32.5], [-7.11, -4.1, 29.95], [-7.44, -2.58, 28.36], [-7.31, -4.19, 26.92], [-2.86, 3.3, 40.69], [-0.01, 0.01, 39.29], [-2.86, 3.3, 37.8], [-0.01, 0.01, 35.37], [-2.86, 3.3, 33.94], [-0.01, 0.01, 32.5], [-2.81, 3.32, 30.03], [-0.01, 0.01, 28.55], [-2.98, 3.25, 27.12], [-4.28, 0.83, 40.69], [-4.28, 2.47, 39.29], [-4.29, 0.83, 37.8], [-4.29, 2.47, 35.37], [-4.29, 0.83, 33.94], [-4.29, 2.48, 32.5], [-4.23, 0.86, 30.13], [-4.34, 2.55, 28.6], [-4.38, 0.79, 27.38], [-5.71, -1.64, 40.69], [-5.71, 0.01, 39.29], [-5.71, -1.64, 37.8], [-5.71, 0.01, 35.37], [-5.71, -1.64, 33.94], [-5.71, 0.01, 32.5], [-5.71, -1.65, 30.17], [-5.74, -0.01, 28.84], [-5.83, -1.69, 27.41], [-2.86, -1.64, 40.69], [-2.86, 0.01, 39.29], [-2.86, -1.64, 37.8], [-2.86, 0.01, 35.37], [-2.86, -1.64, 33.94], [-2.86, 0.01, 32.5], [-2.82, -1.62, 30.1], [-2.83, -0.07, 28.62], [-2.97, -1.69, 27.13], [-7.13, 0.83, 40.69], [-4.28, -2.46, 39.29], [-7.14, 0.83, 37.8], [-4.29, -2.46, 35.37], [-7.14, 0.83, 33.94], [-4.29, -2.46, 32.5], [-7.15, 0.84, 30.17], [-4.26, -2.44, 28.7], [-7.25, 0.77, 27.41]], "relaxed_positions_A": [[-5.71, 3.28, 7.31], [-8.65, 1.59, 7.69], [-2.75, 1.71, 7.76], [-7.18, -2.41, 8.39], [-4.18, -2.41, 8.11], [-8.53, -0.07, 8.39], [-4.41, 2.51, 8.1], [-9.87, -2.41, 8.43], [-2.88, -0.14, 8.09], [-2.87, 4.93, 8.42], [-5.69, 0.01, 8.42], [-4.37, -0.79, 9.39], [-4.16, 4.18, 9.42], [-5.72, 1.55, 9.4], [-9.93, -0.8, 9.29], [-7.17, -0.85, 9.26], [-8.51, -3.26, 9.29], [-2.85, -1.64, 10.18], [-8.52, -1.63, 10.36], [-6.94, 0.78, 10.53], [-7.32, -4.22, 10.51], [-5.65, -1.46, 10.53], [-1.31, 0.7, 10.52], [-4.38, 0.76, 10.47], [-2.9, 3.45, 10.52], [-8.59, 1.62, 11.1], [-2.81, 1.67, 11.14], [-8.54, -4.93, 11.7], [-5.72, -0.01, 11.72], [-5.7, 3.29, 12.21], [-8.55, -1.65, 12.26], [-4.43, -0.73, 12.94], [-1.27, -0.73, 12.94], [-5.7, 1.47, 12.94], [-10.13, -0.73, 12.94], [-6.97, -0.73, 12.94], [-8.55, -3.47, 12.94], [-5.7, -3.29, 13.06], [-2.85, 1.65, 13.06], [-1.43, 0.82, 14.04], [-7.13, -4.11, 14.04], [-2.85, 3.29, 14.04], [-7.13, 0.82, 14.04], [-4.28, 0.82, 14.04], [-5.7, -1.65, 14.04], [0.0, 0.0, 15.02], [-5.7, 0.0, 15.02], [-4.12, 2.38, 15.14], [-4.43, -2.56, 15.14], [-2.85, 0.18, 15.14], [-6.97, -2.56, 15.14], [-1.58, 2.38, 15.14], [-8.55, 0.18, 15.14], [-2.85, -1.65, 15.79], [-8.55, -1.65, 15.79], [-5.7, -3.29, 16.37], [-2.85, 1.65, 16.37], [0.0, 0.0, 16.95], [-5.7, 0.0, 16.95], [-1.58, 0.91, 17.59], [-6.97, -4.03, 17.59], [-2.85, 3.11, 17.59], [-7.28, 0.91, 17.59], [-4.12, 0.91, 17.59], [-5.7, -1.82, 17.59], [-2.85, -1.65, 17.72], [-8.55, -1.65, 17.72], [-7.13, -2.47, 18.69], [-4.28, -2.47, 18.69], [-8.55, 0.0, 18.69], [-4.28, 2.47, 18.69], [-1.43, 2.47, 18.69], [-2.85, 0.0, 18.69], [-5.7, -3.29, 19.67], [-2.85, 1.65, 19.67], [-9.82, -0.91, 19.8], [-1.58, -0.91, 19.8], [-8.55, -3.11, 19.8], [-4.12, -0.91, 19.8], [-7.28, -0.91, 19.8], [-5.7, 1.82, 19.8], [-2.85, 4.94, 20.53], [-5.71, -0.0, 20.35], [-2.82, -1.63, 20.99], [-8.6, -1.67, 21.04], [-5.74, -3.31, 21.59], [-2.83, 1.66, 21.6], [-7.33, -2.41, 22.27], [-6.98, 2.55, 22.17], [-8.61, -0.2, 22.27], [-4.42, 2.58, 22.26], [-9.84, -2.39, 22.36], [-2.83, -0.17, 22.26], [-11.41, -0.0, 22.52], [-5.73, -0.01, 22.26], [-4.28, -0.85, 23.21], [-1.44, -0.82, 23.51], [-5.72, 1.66, 23.21], [-10.0, -0.82, 23.53], [-7.17, -0.84, 23.24], [-8.56, -3.31, 23.53], [-2.92, -1.68, 24.35], [-8.53, -1.63, 24.45], [-6.99, 0.72, 24.27], [-7.17, -4.13, 24.53], [-5.72, -1.47, 24.27], [-1.34, 0.75, 24.55], [-4.5, 0.7, 24.25], [-2.88, 3.41, 24.55], [-5.56, -3.2, 24.98], [-2.99, 1.58, 24.82], [-5.74, -0.02, 25.35], [-8.54, -1.63, 40.62], [-8.54, 0.01, 39.22], [-8.55, -1.63, 37.73], [-8.55, 0.02, 35.3], [-8.55, -1.63, 33.86], [-8.55, 0.02, 32.43], [-8.53, -1.62, 29.9], [-8.74, -0.16, 28.33], [-8.61, -1.67, 26.77], [-1.41, 0.84, 40.62], [-1.42, 2.48, 39.22], [-1.42, 0.84, 37.73], [-1.42, 2.48, 35.3], [-1.42, 0.84, 33.86], [-1.42, 2.48, 32.43], [-1.35, 0.87, 29.88], [-9.95, -2.44, 28.31], [-1.44, 0.79, 26.92], [-7.12, -4.1, 40.62], [-7.12, -2.45, 39.22], [-7.12, -4.1, 37.73], [-7.12, -2.45, 35.3], [-7.12, -4.1, 33.86], [-7.12, -2.45, 32.43], [-7.09, -4.09, 29.9], [-7.36, -2.54, 28.33], [-7.24, -4.17, 26.87], [-2.84, 3.31, 40.62], [0.01, 0.01, 39.22], [-2.85, 3.31, 37.73], [0.0, 0.02, 35.3], [-2.85, 3.31, 33.86], [0.0, 0.02, 32.43], [-2.78, 3.34, 29.88], [0.02, 0.02, 28.44], [-2.89, 3.3, 26.93], [-4.26, 0.84, 40.62], [-4.27, 2.48, 39.22], [-4.27, 0.84, 37.73], [-4.27, 2.48, 35.3], [-4.27, 0.84, 33.86], [-4.27, 2.48, 32.43], [-4.17, 0.89, 30.06], [-4.3, 2.57, 28.47], [-4.29, 0.82, 27.32], [-5.69, -1.63, 40.62], [-5.69, 0.01, 39.22], [-5.7, -1.63, 37.73], [-5.7, 0.02, 35.3], [-5.7, -1.63, 33.86], [-5.7, 0.02, 32.43], [-5.68, -1.65, 30.12], [-5.68, 0.02, 28.82], [-5.74, -1.67, 27.38], [-2.84, -1.63, 40.62], [-2.84, 0.01, 39.22], [-2.85, -1.63, 37.73], [-2.85, 0.02, 35.3], [-2.85, -1.63, 33.86], [-2.85, 0.02, 32.43], [-2.78, -1.59, 30.0], [-2.77, -0.06, 28.47], [-2.87, -1.65, 26.93], [-7.12, 0.84, 40.62], [-4.27, -2.45, 39.22], [-7.12, 0.84, 37.73], [-4.27, -2.45, 35.3], [-7.12, 0.84, 33.86], [-4.27, -2.45, 32.43], [-7.12, 0.86, 30.12], [-4.17, -2.4, 28.63], [-7.18, 0.81, 27.38]], "largest_force_eV_per_A": 0.061}, "notes_on_the_results": {"warnings": ["The slab of MgAl₂O₄ carries a field, by which its levels are put 0.99 eV lower at the interface than in its middle. The values are less sure for that.", "Alone, the slab of MgAl₂O₄ has states deep in its gap, as a face that isn't fully reconstructed does. Its bare levels, the dipole and the work may therefore be far from a real surface's, and so may the line-up where the crystals hardly bond."]}, "run_times": ["structure search with the learned potential PET-MAD and D3 (184 atoms): 561 s on 16 vCPUs (AMD EPYC).", "r²SCAN+rVV10 potentials and edges of a bulk crystal in our DFT code (14 atoms): 4 s on 16 vCPUs (AMD EPYC).", "HSE06 band edges of a bulk crystal in our DFT code (14 atoms): 11 s on 16 vCPUs (Intel Xeon).", "r²SCAN+rVV10 relaxation of a slab in our DFT code, 3 runs (72 to 184 atoms): 65 to 701 s each on 16 vCPUs (AMD EPYC).", "r²SCAN+rVV10 single point of a slab in our DFT code, 3 runs (72 to 184 atoms): 87 to 505 s each on 16 vCPUs (AMD EPYC)."]}